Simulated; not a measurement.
{"reaction": "NbF5 + (CH3)2NNH2 → Nb(CH3N(CH3)NH)F4 + HF", "what": "Protolysis in the gas: the CH3N(CH3)NH of (CH3)2NNH2 takes the place of F on Nb, and that leaves with its H.", "about": "One reaction of two uncharged molecules in the gas. The first is a precursor for atomic layer or chemical vapour deposition, a fragment of one or the product of its earlier exchanges, and the other a co-reactant, etchant, by-product or radical that it may meet. Such reactions run where doses overlap, and are only analogues of those on a surface. The reaction was listed by rule, so the same pair may react faster in another way, and its molecules may never have been made. Each is taken as a monomer, though some, such as BH3 and many of Al's, dimerise. Formulas show which atoms are joined, and no multiple bonds.", "method": {"program": "PySCF 2.15.1, in Gaussian basis sets with density fitting. Elements beyond Kr have scalar-relativistic core potentials, and lighter ones no relativity.", "search": "The learned potential OrbMol-v2 searched each molecule's shapes, conformers and spins. It sought the path from random guesses with the bonds half made, and by drawing the free molecules together, and followed each saddle down on both sides. Isomers of one complex are taken to interconvert freely.", "structures": "The lowest few forms of each molecule and the lowest path's saddles were relaxed in ωB97X-D3(BJ), in def2-TZVP with def2-SVP on C and H. So were that path's intermediates, and the reactants' complex and the deepest one where the potential binds them by over 34 kJ/mol, in one whole spin. That functional also gave the harmonic vibrations (by finite differences), the dipoles, the Mayer bond orders and the Hirshfeld charges, whose free atoms are spherical, spin-restricted Hartree–Fock ones.", "energies": "Single points on those structures in def2-TZVPD, with no counterpoise correction. ωB97M-V is the main method, and each molecule has the spin that is lowest in it. Open shells are unrestricted, and so is a singlet saddle, pair's complex or molecule with a partly filled d shell, where ωB97X-D3(BJ) finds that lower. Those states were tested for stability only in that functional, from which the others start. The d⁰ molecules of Cr, Ru and Os were tested too, unless a doubt says otherwise, but are taken as open shells only where all four functionals prefer that by 8 kJ/mol or more, since exact exchange favours it. Other singlet molecules are restricted and untested. r²SCAN has no exact exchange, and usually puts barriers too low. Spin–orbit coupling is left out, but for the levels of free O, OH and halogen atoms, which are from separate first-order PBE0 runs in our DFT code.", "CCSD(T)": "On restricted Hartree–Fock orbitals with a frozen core, in def2-TZVPP, plus MP2's change on going to def2-QZVPP. It isn't extrapolated to a complete basis. Transition metals' outer s and p shells, and the d shells of Ga to Br and In to I, are correlated in these valence bases with no counterpoise correction, which overbinds their saddles and complexes (by up to 26 kJ/mol, or 39%, in a few tests in MP2).", "thermal_terms": "Ideal gases at 1 bar, of rigid rotors with unscaled harmonic vibrations, each in one conformer. The entropy of modes under about 100 cm⁻¹ is damped by Grimme's formula. All the methods share these terms.", "rates": "Transition-state theory from the free reactants over each saddle, with Eckart's tunnelling. That is in series with their meeting, as hard spheres 5 Å across, and with the products' parting, by detailed balance with such a meeting (or for a single product, with its falling apart at kT/h). They're forward rates, in the limit of high pressure, with any complex in a steady state. An error of 10 kJ/mol changes one eightfold at 300 °C. The shared entropies' error can be tenfold too, and isn't in the spread."}, "known_errors": ["Against measurements on small molecules, ωB97M-V missed three of our five marks. Its reaction enthalpies are off by 7 kJ/mol on average (8%) in 27 cases with no transition metal, which passed, and by 20 (24%) in 14 with one, which missed. Its 16 rates of abstraction are off threefold on average, which passed. Its 12 other rates are off twentyfold, and their changes between like cases by 106%, which missed. The worst are its only two of transition metals: Ti(NMe2)4 with NH3 is ten million times too slow, for no known reason, and Fe(CO)4 with H2, which changes spin, 20,000 times too fast. Its 20 activation energies are off by 7 kJ/mol (42%), which missed. In that order CCSD(T), which lacks that Ti case, is off by 6%, 16%, elevenfold, eightfold and 21%. Four more cases have no calculated rate. Nearly all the rates are of silanes and germanes, and none is of Mo, W, Ru, Rh or Ir, nor of an exchange between centres, a silylation, an addition to an oxo or a transfer of O.", "In 47 random cases with a rate, most of them small, a separate search from other random starts gave one over ten times higher in 1 (2%), by 300,000 times, and over ten times lower in 2.", "DFT refines only the potential's lowest saddle for a stage, unless that fails. "], "molecules": {"NbF5": {"spin": "singlet", "reacting_bonds": ["Nb–F 1.87 Å, order 0.93"], "charges_e": ["Nb +1.16"], "dipole_D": 0.01, "symmetry_number": 6}, "(CH3)2NNH2": {"spin": "singlet", "reacting_bonds": ["H–N 1.01 Å, order 0.99"], "dipole_D": 1.7, "symmetry_number": 1}, "Nb(CH3N(CH3)NH)F4": {"spin": "singlet", "reacting_bonds": ["Nb–N 1.95 Å, order 0.97; summed over that group's 2 donor atoms, 1.37"], "charges_e": ["Nb +0.99"], "dipole_D": 6.62, "symmetry_number": 1}, "HF": {"spin": "singlet", "reacting_bonds": ["H–F 0.93 Å, order 0.97"], "dipole_D": 1.9, "symmetry_number": 1}}, "reaction_enthalpy_at_298_K_kJ_mol": {"ωB97M-V": 11.7, "PW6B95-D3(BJ)": 6.1, "PBE0-D3(BJ)": 8.4, "r²SCAN-D4": 18.4, "CCSD(T)": -3.6, "range": "22.0 kJ/mol, 228% of their mean size", "signs": "differ"}, "of_which_zero_point_kJ_mol": -8.7, "reaction_entropy_at_298_K_J_mol_K": -22.5, "ωB97M-V_reaction_free_energy_at_1_bar_kJ_mol": {"100 °C": 20.4, "200 °C": 22.9, "300 °C": 25.0, "400 °C": 27.1}, "paths": [{"whole_spin": "singlet", "tries": 128, "path": "The lowest found. A lower one may exist.", "stages": [{"saddle_between": "the reactants' complex and the products' complex, by descents on the potential, whose saddle is like this one", "imaginary_mode_cm-1": "789i", "enthalpy_over_the_free_reactants_at_298_K_kJ_mol": {"ωB97M-V": -2.5, "PW6B95-D3(BJ)": -4.5, "PBE0-D3(BJ)": -7.0, "r²SCAN-D4": -14.0, "CCSD(T)": -12.5, "range": "11.5 kJ/mol, 142% of their mean size", "signs": "agree"}, "of_which_zero_point_kJ_mol": -5.1, "entropy_at_298_K_J_mol_K": -182.8, "parting": ["Nb–F 2.21 Å, order 0.42", "H–N 1.27 Å, order 0.41"], "forming": ["Nb–N 2.15 Å, order 0.67; summed over that group's 2 donor atoms, 1.07", "H–F 1.16 Å, order 0.49"], "charge_on_the_first_reactants_atoms_e": -0.32, "structure_Å": "Nb 0.00 0.00 0.00; F -0.21 1.25 1.41; F 1.75 -1.03 0.86; F 1.29 1.03 -0.83; F 0.21 -1.41 -1.23; F -1.43 0.79 -0.91; C -1.77 -2.81 0.25; H -0.84 -3.20 -0.17; H -2.52 -2.73 -0.56; H -2.14 -3.47 1.04; N -1.54 -1.46 0.78; C -2.73 -0.87 1.39; H -3.09 -1.49 2.23; H -2.50 0.14 1.75; H -3.51 -0.79 0.62; N -0.39 -1.38 1.60; H -0.58 -0.98 2.52; H 0.84 -1.57 1.31"}], "lowest_complexes_found": [{"what": "the reactants' complex", "enthalpy_over_the_free_reactants_at_298_K_kJ_mol": {"ωB97M-V": -129.5, "PW6B95-D3(BJ)": -122.9, "PBE0-D3(BJ)": -117.3, "r²SCAN-D4": -125.1, "range": "12.2 kJ/mol, 10% of their mean size", "signs": "agree"}, "entropy_at_298_K_J_mol_K": -182.1, "parting": ["Nb–F 1.89 Å, order 0.88", "H–N 1.02 Å, order 0.97"], "forming": ["Nb–N 2.36 Å, order 0.40; summed over that group's 2 donor atoms, 0.43", "H–F 2.24 Å, order 0.00"], "charge_on_the_first_reactants_atoms_e": -0.24}]}], "rates": {"°C": [100, 200, 300, 400], "log10_rate_constant_cm3_per_molecule_and_s": {"ωB97M-V": [-15.6, -15.5, -15.4, -15.3], "PW6B95-D3(BJ)": [-15.4, -15.3, -15.2, -15.2], "PBE0-D3(BJ)": [-15.0, -15.0, -15.0, -15.0], "r²SCAN-D4": [-14.1, -14.3, -14.4, -14.4], "CCSD(T)": [-14.2, -14.4, -14.5, -14.5], "range": [1.5, 1.2, 1.0, 0.9]}, "ωB97M-V_log10_chance_per_collision": [-6.2, -6.1, -6.0, -6.0], "ωB97M-V_limited_at_300_°C_by": "a saddle", "ωB97M-V_tunnelling_factor_at_the_highest_saddle": [1.0, 1.0, 1.0, 1.0]}, "doubts": ["Some of these results are doubtful; see the notes after them."], "notes_on_the_results": {"doubts": ["At 100 °C and 1 bar a complex's free energy in ωB97M-V is 61 kJ/mol under both the free reactants' and the products'. So once collisions have cooled it the pair can be held there, and the products may come far more slowly than this rate, which counts only free reactants."]}, "run_times": ["search over shapes, conformers and spins, with the learned potential OrbMol-v2, 4 runs (2 to 16 atoms): 12 to 89 s each on 4 vCPUs (AMD EPYC, Intel Xeon).", "ωB97X-D3(BJ) relaxations and vibrations, and single points in four functionals, in PySCF, 2 runs (6 to 16 atoms): 133 to 1,298 s each on 8 vCPUs (AMD EPYC).", "ωB97X-D3(BJ) relaxations and vibrations, and single points in four functionals, in PySCF, 2 runs (2 to 12 atoms): 10 to 291 s each on 4 vCPUs (AMD EPYC).", "search for a reaction's path, with the learned potential OrbMol-v2, 2 runs (18 atoms): 289 to 559 s each on 16 vCPUs (AMD EPYC, Intel Xeon).", "ωB97X-D3(BJ) saddle search and vibrations, and single points in four functionals, in PySCF (18 atoms): 888 s on 16 vCPUs (AMD EPYC).", "ωB97X-D3(BJ) relaxation of a complex, its vibrations, and single points in four functionals, in PySCF (18 atoms): 1,179 s on 16 vCPUs (AMD EPYC).", "CCSD(T) in a triple-zeta basis, and MP2 in that and a quadruple-zeta one, in PySCF, 2 runs (16 to 18 atoms): 3,427 to 7,990 s each on 32 vCPUs (AMD EPYC).", "CCSD(T) in a triple-zeta basis, and MP2 in that and a quadruple-zeta one, in PySCF, 2 runs (6 to 12 atoms): 357 to 463 s each on 8 vCPUs (AMD EPYC).", "CCSD(T) in a triple-zeta basis, and MP2 in that and a quadruple-zeta one, in PySCF (2 atoms): 4 s on 4 vCPUs (AMD EPYC)."]}